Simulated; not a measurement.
{"formula": "CaPt6Al12", "space_group": "R-3m", "property": "Bader charges", "method": {"name": "r²SCAN, with Bader's analysis of the density", "program": "our DFT code", "known_error": "In our tests on over 100 crystals, our DFT code's and VASP's mean charges of an element differed by 0.01 e in the median, and by about 0.3 e at most, in perchlorates, where our DFT code's match a calculation with all the electrons."}, "notes": ["Sites are numbered by element in the order of the structure's list, and are given only where an element's atoms differ by 0.05 e or more.", "A Bader charge is not an oxidation state: in a salt it's usually smaller, and in an alloy it also counts how the atoms share the space.", "Our own script averages the atoms' charges, and gives any maximum of the density on a bond between two like atoms of a non-metal or metalloid to those atoms.", "Electrons between the atoms, as in an electride, count as an atom's unless the density has a maximum there.", "The values leave out spin–orbit coupling."], "structure": {"cell": {"a": 11.439, "c": 8.543}, "sites": [["Ca", "3a", 0, 0, 0], ["Pt", "18h", 0.1413, 0.8587, 0.5836], ["Al", "18g", 0.3827, 0, 0.5], ["Al", "18h", 0.0861, 0.9139, 0.3156]], "relaxed_in": "r²SCAN", "starting_structure": "a guess, made by putting other elements into a known structure and scaling its cell"}, "values": {"mean_charges_e": {"Ca": 1.37, "Pt": -3.65, "Al": 1.71}, "charges_of_unlike_sites_e": {"Al1": 2.0, "Al2": 1.42}, "mean_basin_volumes_Å3": {"Ca": 15.8, "Pt": 34.3, "Al": 8.4}}, "ground_state": {"method": "r²SCAN", "program": "our DFT code", "energy_above_hull_meV_per_atom": 102, "magnetic_order": "none"}, "run_times": {"this_property": ["Our DFT code, r²SCAN single point with Bader charges (19 atoms, 7×7×7 k-mesh): 28 s on 16 vCPUs (AMD EPYC)."]}}